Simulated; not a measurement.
{"property": "wetting of a surface by a metal: the energies of its first pseudomorphic layers", "metal": "Ti", "substrate": "Ir(110)", "series": ["Whole layers on Ir(110), by the metal", "Whole layers of Ti, by the substrate"], "slab": "The slab was cut from the bulk crystal, and its lowest 3 atoms are held. Its cell has 11 atoms.", "method": "Plane-wave PAW DFT, with a dipole correction, a 18×13 k-mesh shifted off Γ and 0.15 eV of Gaussian smearing, from which the energies are extrapolated to none. r²SCAN+rVV10 (cutoff 570 eV) chose the structures. PBEsol (420 eV), rev-vdW-DF2 (420 eV) and RPBE (420 eV) relaxed those again wherever they give a value, with no wider search. Each of these has its own lattice constant. In the DFT code each final energy had a search for lower electronic states with collinear spins, which doesn't try every magnetic order. There is no spin–orbit, zero-point or thermal term, and no vibrations were calculated. The free atom is in each method's lowest state, which needn't be the real atom's.", "search": "Each layer has one atom in the face's smallest cell. It was relaxed from each deep hollow of the best stack so far. The stacks of two and three were also built whole on the clean slab, with each layer in either of its two deepest places, and relaxed. Each method then relaxed the best again from a shifted start with no symmetry, while the other places may be saddles. The buried layer began as the first, with its atom and the substrate's top one swapped. The face's smallest cell allows nothing with a longer period, such as a slightly denser or looser layer, a dislocation, a ripple, or an alloy or antiferromagnetic order within a layer, any of which could lie lower. The clean face is unreconstructed too, which favours wetting where the real one reconstructs.", "definitions": "A layer's energy is the best stack's with it less the best without it, for each atom, over the unstrained bulk metal. If the first is negative, a whole layer is lower than large islands on this bare surface, so the metal wets it in equilibrium. If it's positive, this pseudomorphic layer alone doesn't wet.", "known_errors": "This method missed our own mark against measurements. In r²SCAN+rVV10 the first layer's sign gave the observed growth in 29 of 35 pairs, and wrongly said 'wets' in 1 and 'does not wet' in 5, while guessing that metals alone are wetted gets 29. Most of the latter misses are cobalt's. Real growth needn't be in equilibrium, and no nitride or carbide was among those pairs. On twelve of their own faces, metals' layers, which should be zero, were within 0.04 eV of it (about 1% of their cohesive energies). The smallest cell can hold a layer that isn't stable. ", "layers'_energies_over_the_bulk_metal_eV": {"layer 1": {"r²SCAN+rVV10": -2.08, "PBEsol": -1.92, "rev-vdW-DF2": -1.88, "RPBE": -1.71}, "layer 2": {"r²SCAN+rVV10": 0.38, "PBEsol": 0.3, "rev-vdW-DF2": 0.29, "RPBE": 0.36}, "layer 3": {"r²SCAN+rVV10": -0.04, "PBEsol": -0.08, "rev-vdW-DF2": -0.09, "RPBE": -0.04}}, "agreement_on_the_sign": {"layer 1": "all 4 methods agree", "layer 2": "all 4 methods agree", "layer 3": "too close to tell, as a value is within 0.04 eV of zero"}, "first_layer's_change_of_the_surface_energy_J_per_m2": {"r²SCAN+rVV10": -3.2, "PBEsol": -2.96, "rev-vdW-DF2": -2.86, "RPBE": -2.56}, "first_layer's_binding_against_free_atoms_eV": {"r²SCAN+rVV10": 6.95, "PBEsol": 7.74, "rev-vdW-DF2": 7.27, "RPBE": 6.52}, "first_layer_buried_under_the_substrate's_top_layer_over_lying_on_it_eV": {"r²SCAN+rVV10": -0.23, "PBEsol": -0.21, "rev-vdW-DF2": -0.31, "RPBE": -0.36}, "free_atom's_unpaired_electrons": {"r²SCAN+rVV10": 4.0, "PBEsol": 4.0, "rev-vdW-DF2": 3.5, "RPBE": 3.7}, "bulk_metal_cohesive_energy_eV": {"r²SCAN+rVV10": 4.88, "PBEsol": 5.82, "rev-vdW-DF2": 5.38, "RPBE": 4.81}, "in_r²SCAN+rVV10": {"surface_cell_ang": [[2.711, 0.0], [0.0, 3.834]], "bulk_metal": "hcp, with a = 2.928 Å and c = 4.625 Å", "principal_strains_of_the_layers_percent": {"against fcc (110) at the same volume per atom": [-6.4, -6.4]}, "clean_slab": {"work_function_eV": 4.93}, "with 1 layer": {"neighbours_beneath_from_the_first_layer_up": ["1 Ir at 2.59 Å and 4 Ir at 2.63 Å, and straight above Ir at a depth of 2.59 Å"], "bader_charges_from_the_first_layer_up_e": [1.15], "Hirshfeld_moments_from_the_first_layer_up_muB": [0.83], "top_layer's_d_band_centre_within_-10_to_8_eV_of_the_Fermi_level_eV": 0.99, "work_function_eV": 3.53, "atoms_ang": ["Ir 0.000 0.000 2.000", "Ir 1.356 1.917 3.356", "Ir 0.000 0.000 4.711", "Ir 1.356 1.917 6.077", "Ir 0.000 0.000 7.388", "Ir 1.356 1.917 8.765", "Ir 0.000 0.000 10.112", "Ir 1.356 1.917 11.453", "Ir 0.000 0.000 12.838", "Ir 1.356 1.917 14.217", "Ir 0.000 0.000 15.613", "Ti 1.356 1.917 16.806"]}, "with 2 layers": {"neighbours_beneath_from_the_first_layer_up": ["2 Ir at 2.66 Å, 2 Ir at 2.67 Å and 1 Ir at 2.68 Å, and straight above Ir at a depth of 2.68 Å", "1 Ir at 2.78 Å and 4 Ti at 2.80 Å, and straight above Ir at a depth of 2.78 Å"], "bader_charges_from_the_first_layer_up_e": [0.83, 0.35], "Hirshfeld_moments_from_the_first_layer_up_muB": [0.19, -0.24], "top_layer's_d_band_centre_within_-10_to_8_eV_of_the_Fermi_level_eV": 1.12, "work_function_eV": 3.26, "atoms_ang": ["Ir 0.000 0.000 2.000", "Ir 1.356 1.917 3.356", "Ir 0.000 0.000 4.711", "Ir 1.356 1.917 6.077", "Ir 0.000 0.000 7.388", "Ir 1.356 1.917 8.769", "Ir 0.001 0.000 10.110", "Ir 1.356 1.917 11.450", "Ir 0.001 0.000 12.848", "Ir 1.357 1.917 14.196", "Ir 0.001 0.000 15.618", "Ti 1.357 1.917 16.879", "Ti 2.713 3.834 18.403"]}, "with 3 layers": {"neighbours_beneath_from_the_first_layer_up": ["4 Ir at 2.66 Å and 1 Ir at 2.67 Å, and straight above Ir at a depth of 2.67 Å", "4 Ti at 2.86 Å and 1 Ir at 2.88 Å, and straight above Ir at a depth of 2.88 Å", "4 Ti at 2.73 Å and 1 Ti at 3.02 Å, and straight above Ti at a depth of 3.02 Å"], "Hirshfeld_moments_from_the_first_layer_up_muB": [-0.48, -0.45, 0.43], "top_layer's_d_band_centre_within_-10_to_8_eV_of_the_Fermi_level_eV": 1.22, "work_function_eV": 3.39, "atoms_ang": ["Ir 0.000 0.000 2.000", "Ir 1.356 1.917 3.356", "Ir 0.000 0.000 4.711", "Ir 1.356 1.917 6.077", "Ir 0.000 0.000 7.389", "Ir 1.356 1.917 8.769", "Ir 0.000 0.000 10.111", "Ir 1.355 1.917 11.452", "Ir 0.000 0.000 12.845", "Ir 1.355 1.917 14.198", "Ir 0.000 0.000 15.615", "Ti 1.354 1.917 16.870", "Ti 2.708 3.834 18.497", "Ti 4.063 5.751 19.889"]}, "with the buried layer": {"top_atoms_ang": ["Ir 0.000 0.000 12.849", "Ir 1.356 1.917 14.179", "Ti 0.000 0.000 15.622", "Ir 1.356 1.917 16.837"]}}, "run_times": ["r²SCAN+rVV10 relaxation of a bulk metal in the DFT code, 2 runs (1 to 2 atoms): 12 to 18 s each on 8 vCPUs (AMD EPYC).", "r²SCAN+rVV10 relaxation of a clean slab (11 atoms): 221 s on 16 vCPUs (AMD EPYC).", "r²SCAN+rVV10 relaxation of whole layers, with the search for lower states, in the DFT code, 16 runs (12 to 14 atoms): 387 to 5,646 s each on 8 vCPUs (AMD EPYC, Intel Xeon).", "r²SCAN+rVV10 relaxation of whole layers from a shifted start, with no symmetry, in the DFT code, 4 runs (12 to 14 atoms): 101 to 1,681 s each on 8 vCPUs (AMD EPYC).", "PBEsol relaxation of a bulk metal in the DFT code, 2 runs (1 to 2 atoms): 8 to 9 s each on 8 vCPUs (AMD EPYC).", "PBEsol relaxation of a clean slab (11 atoms): 13 s on 16 vCPUs (AMD EPYC).", "PBEsol relaxation of whole layers, with the search for lower states, in the DFT code, 4 runs (12 to 14 atoms): 73 to 350 s each on 8 vCPUs (AMD EPYC).", "PBEsol relaxation of whole layers from a shifted start, with no symmetry, in the DFT code, 4 runs (12 to 14 atoms): 61 to 176 s each on 8 vCPUs (AMD EPYC).", "rev-vdW-DF2 relaxation of a bulk metal in the DFT code, 2 runs (1 to 2 atoms): 7 to 9 s each on 8 vCPUs (AMD EPYC).", "rev-vdW-DF2 relaxation of a clean slab (11 atoms): 15 s on 16 vCPUs (AMD EPYC).", "rev-vdW-DF2 relaxation of whole layers, with the search for lower states, in the DFT code, 4 runs (12 to 14 atoms): 86 to 214 s each on 8 vCPUs (AMD EPYC).", "rev-vdW-DF2 relaxation of whole layers from a shifted start, with no symmetry, in the DFT code, 4 runs (12 to 14 atoms): 64 to 145 s each on 8 vCPUs (AMD EPYC).", "RPBE relaxation of a bulk metal in the DFT code, 2 runs (1 to 2 atoms): 9 s each on 8 vCPUs (AMD EPYC).", "RPBE relaxation of a clean slab (11 atoms): 15 s on 16 vCPUs (AMD EPYC).", "RPBE relaxation of whole layers, with the search for lower states, in the DFT code, 4 runs (12 to 14 atoms): 102 to 399 s each on 8 vCPUs (AMD EPYC).", "RPBE relaxation of whole layers from a shifted start, with no symmetry, in the DFT code, 4 runs (12 to 14 atoms): 62 to 322 s each on 8 vCPUs (AMD EPYC).", "r²SCAN+rVV10 single point of a clean slab, with the search for lower states, in the DFT code (11 atoms): 200 s on 16 vCPUs (AMD EPYC).", "r²SCAN+rVV10 states of a free atom in the DFT code (1 atoms): 54 s on 8 vCPUs (AMD EPYC).", "PBEsol single point of a clean slab, with the search for lower states, in the DFT code (11 atoms): 48 s on 16 vCPUs (AMD EPYC).", "PBEsol states of a free atom in the DFT code (1 atoms): 24 s on 8 vCPUs (AMD EPYC).", "rev-vdW-DF2 single point of a clean slab, with the search for lower states, in the DFT code (11 atoms): 61 s on 16 vCPUs (AMD EPYC).", "rev-vdW-DF2 states of a free atom in the DFT code (1 atoms): 72 s on 8 vCPUs (AMD EPYC).", "RPBE single point of a clean slab, with the search for lower states, in the DFT code (11 atoms): 53 s on 16 vCPUs (AMD EPYC).", "RPBE states of a free atom in the DFT code (1 atoms): 65 s on 8 vCPUs (AMD EPYC)."]}